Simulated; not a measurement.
{"series": "Paramagnetic Pd on a site of a group-IV crystal, at the charge 0, with S = 1", "what_changes": "the host or the site, and with them perhaps the atom that holds the spin", "about": "These values are gathered from the members' own records, and the series may have further members that aren't given here. A pair of members is compared in the methods that have both. The methods disagree on it if two put it in opposite orders, each by more than any stated margin, and it's otherwise too close to tell if one is within that margin. Signs are counted likewise. A percentage is null where the mean size is within the margin. Agreement between methods doesn't show that they're right.", "quantities": [{"quantity": "the isotropic hyperfine coupling of ¹⁰⁵Pd, in MHz", "methods_and_checks": ["These are calculated by DFT in VASP, in HSE06, a dielectric-dependent PBE0, r²SCAN and PBEsol, all at HSE06's static structure, with no spin–orbit coupling. Even in the hybrids, a small isotropic part can be off by tens of per cent or more for that reason, as each record's tests on radicals show. Each cell has one k-point. For the same spin density a coupling goes as 1/S. Against measured couplings, HSE06's median error in size was 7% for nuclei other than transition-metal guests' own, which passed our check, and 39% for those, which missed it: d³ and d⁵ ions were too small, and the d⁷ and d⁸ ions of Co, Ni and Cu too large."], "members": [{"member": "Pd_C(0) in diamond", "note": "another state is close", "HSE06": 24.8, "DD-PBE0": 22.6, "r²SCAN": 32.0, "PBEsol": 11.5}, {"member": "Pd_Si(0) in 4H-SiC", "note": "on the hexagonal site of Si; another state is close", "HSE06": 39.1, "DD-PBE0": 32.6, "r²SCAN": 37.1, "PBEsol": 15.7}], "agreement": {"margin": 1.0, "all methods": {"on_each_member's_sign": {"agree": 2, "disagree": 0}, "on_each_pair's_order": {"agree": 1, "disagree": 0}}, "DD-PBE0 against HSE06": {"on_each_member's_sign": {"agree": 2, "disagree": 0}, "on_each_pair's_order": {"agree": 1, "disagree": 0}, "mean_difference": -4.35, "mean_absolute_difference_as_percent_of_the_mean_size": 13.6, "mean_absolute_difference_in_changes_between_members_as_percent_of_their_mean_size": 30.1}, "r²SCAN against HSE06": {"on_each_member's_sign": {"agree": 2, "disagree": 0}, "on_each_pair's_order": {"agree": 1, "disagree": 0}, "mean_difference": 2.6, "mean_absolute_difference_as_percent_of_the_mean_size": 14.4, "mean_absolute_difference_in_changes_between_members_as_percent_of_their_mean_size": 64.3}, "PBEsol against HSE06": {"on_each_member's_sign": {"agree": 2, "disagree": 0}, "on_each_pair's_order": {"agree": 1, "disagree": 0}, "mean_difference": -18.4, "mean_absolute_difference_as_percent_of_the_mean_size": 57.4, "mean_absolute_difference_in_changes_between_members_as_percent_of_their_mean_size": 70.6}}}, {"quantity": "the net spin in the space that is nearer to the guest than to any other atom, in electrons", "methods_and_checks": ["These are calculated by DFT in VASP, in HSE06, a dielectric-dependent PBE0, r²SCAN and PBEsol, all at HSE06's static structure, with no spin–orbit coupling. Even in the hybrids, a small isotropic part can be off by tens of per cent or more for that reason, as each record's tests on radicals show. Each cell has one k-point. For the same spin density a coupling goes as 1/S. Against measured couplings, HSE06's median error in size was 7% for nuclei other than transition-metal guests' own, which passed our check, and 39% for those, which missed it: d³ and d⁵ ions were too small, and the d⁷ and d⁸ ions of Co, Ni and Cu too large."], "members": [{"member": "Pd_C(0) in diamond", "note": "another state is close", "HSE06": 0.501, "DD-PBE0": 0.5, "r²SCAN": 0.487, "PBEsol": 0.487}, {"member": "Pd_Si(0) in 4H-SiC", "note": "on the hexagonal site of Si; another state is close", "HSE06": 0.594, "DD-PBE0": 0.584, "r²SCAN": 0.586, "PBEsol": 0.548}], "agreement": {"margin": 0.02, "all methods": {"on_each_member's_sign": {"agree": 2, "disagree": 0}, "on_each_pair's_order": {"agree": 1, "disagree": 0}}, "DD-PBE0 against HSE06": {"on_each_member's_sign": {"agree": 2, "disagree": 0}, "on_each_pair's_order": {"agree": 1, "disagree": 0}, "mean_difference": -0.0055, "mean_absolute_difference_as_percent_of_the_mean_size": 1.0, "mean_absolute_difference_in_changes_between_members_as_percent_of_their_mean_size": 9.7}, "r²SCAN against HSE06": {"on_each_member's_sign": {"agree": 2, "disagree": 0}, "on_each_pair's_order": {"agree": 1, "disagree": 0}, "mean_difference": -0.011, "mean_absolute_difference_as_percent_of_the_mean_size": 2.0, "mean_absolute_difference_in_changes_between_members_as_percent_of_their_mean_size": 6.5}, "PBEsol against HSE06": {"on_each_member's_sign": {"agree": 2, "disagree": 0}, "on_each_pair's_order": {"agree": 1, "disagree": 0}, "mean_difference": -0.03, "mean_absolute_difference_as_percent_of_the_mean_size": 5.5, "mean_absolute_difference_in_changes_between_members_as_percent_of_their_mean_size": 34.4}}}]}